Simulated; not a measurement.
{"material": "R-3m PdCoO₂(01-12) on Fm-3m KBr(100)", "family": "metals on semiconductors and insulators", "design": {"substrate": "KBr", "film": "PdCoO2", "fit": 1}, "method": "One abrupt interface between two stoichiometric slabs in vacuum, at 0 K, with the film strained to the substrate. Indices are on the axes of each space group's standard setting. Each crystal was relaxed beforehand in r²SCAN+rVV10 in VASP. The learned potential PET-MAD ranked its faces and endings, and with D3 chose the arrangement, and but for magnetic metals and some other magnets set the film's thinning and inner displacements and each slab's far face, which DFT holds as they are. r²SCAN+rVV10 in our DFT code (PAW, 480 eV, dipole correction) relaxed up to 6 Å on each side of the interface, and the same atoms of each slab alone, for up to three pairs of endings. The values are those of the pair with the highest work of separation less the cost of its two cuts, which is the potential's less what the bare slabs gain in DFT. Band edges are those of the unstrained bulk crystals in HSE06, plus any spin–orbit shift from r²SCAN in VASP, lined up by the atoms' potentials in each slab's middle, and followed to the interface along any field there.", "check_against_measurements": {"summary": "The barriers were compared with published measurements on 249 pairs, whatever face was measured and with a pair's two barriers related by its measured gap, and were 0.45 eV off for electrons and 0.53 for holes (root mean square), with the largest misses on wide gaps. Their differences between two substrates under one metal beat predicting none, though for electrons only narrowly without the gaps of over 5 eV, but those between two metals on one substrate didn't: they were 0.44 eV off against 0.38, though 70% of those measured at 0.2 eV or more had the right sign. The works were compared with those of 62 pairs, mostly from liquid drops on ceramics or glass and then raised by 28% (the median by which the solid metals' calculated surface energies exceed their liquids' measured surface tensions), and were 0.76 J/m² too high on average, most of all on nitrides, SiC and diamond, and their differences were worse than predicting none (1.04 against 0.54 J/m²). The dipole is unchecked. Where two metals' barriers were calculated to differ by 0.65 eV or more, the measured difference was typically a third of that, so a ranking of metals is the calculation's, and may not hold in real contacts. The 25 electron barriers that were calculated at 0.6 eV or less, with 1.5 eV or more for holes, were 0.5 eV too low on average. About a fifth of the library was added after this comparison: most of its magnets, ordered alloys and semimetals, every crystal of over 24 atoms, and those with Pr, Nd or a noble gas. Eleven electron barriers with those metals, seven of them Cr's, were then 0.77 eV off, or 0.43 without Cr on BN, which was 2.2 eV too low. Three more were stopped unfinished.", "properties": {"electron barrier": {"bar": "missed, with an error in a change of substrate of 0.63 eV, against a bar of 0.40 and 1.31 for predicting no change", "least_change_taken_as_resolved": "0.65 eV"}, "hole barrier": {"bar": "missed, with an error in a change of substrate of 0.80 eV, against a bar of 0.40 and 1.71 for predicting no change", "least_change_taken_as_resolved": "0.8 eV"}}, "failed": {"a barrier's change between two metals on one substrate": "an error of 0.44 eV, against a bar of 0.40 and 0.38 for predicting no change", "work of separation": "an error in a change of 1.04 J/m², against a bar of 0.45 and 0.54 for predicting no change"}}, "warnings": ["Nothing tests how far the two crystals would react in time, or whether this interface could be grown. Other faces, endings or oxygen contents can give very different values."], "caution": "Some of these results are doubtful; see the notes after them.", "substrate": {"formula": "KBr", "space_group": "Fm-3m", "lattice_lengths_A": [6.545, 6.545, 6.545], "face": "(100)", "cells_in_the_ending": 1, "outer_planes_before_relaxing": "KBr, KBr at 3.3 Å", "on_the_relaxed_bare_face": "each element's outermost atom lies at a depth of 0.0 Å for Br and 0.0 Å for K", "hse06_gap_eV": 5.52, "r2scan_rvv10_gap_without_spin_orbit_coupling_eV": 5.05, "spin_orbit_coupling_included": true, "bare_ionisation_energy_eV": 6.49, "bare_electron_affinity_eV": 0.98}, "film": {"formula": "PdCoO2", "space_group": "R-3m", "lattice_lengths_A": [2.817, 2.817, 17.74], "face": "(01-12)", "cells_in_the_ending": 1, "outer_planes_before_relaxing": "O, PdCo at 0.5 Å, O at 1.1 Å, O at 2.4 Å", "on_the_relaxed_bare_face": "each element's outermost atom lies at a depth of 0.0 Å for O, 0.6 Å for Co and 0.6 Å for Pd", "note": "The lattice lengths are the unstrained crystal's, and the bare levels the strained film's.", "bare_work_function_eV": 5.1}, "fit": "5 cells of PdCoO₂(01-12) on 4 of KBr(100), with [20-2-1] along [001], in 85.7 Å² and 148 atoms; the film is strained by +3.9% and −4.5% in the plane and +1.0% along its normal", "values": {"electron_barrier_eV": 2.79, "hole_barrier_eV": 2.73, "work_of_separation_J_per_m2": 0.45, "shortest_distance_across_A": 2.54, "interface_dipole_eV": 1.34}, "standard_errors": {}, "definitions": {"electron_barrier_eV": "The substrate's conduction edge less the Fermi level.", "hole_barrier_eV": "The Fermi level less the substrate's valence edge.", "work_of_separation_J_per_m2": "The energy to part the interface into two relaxed slabs, with the film still strained.", "shortest_distance_across_A": "The shortest distance between an atom of the substrate and one of the film.", "interface_dipole_eV": "How far joining raises the film's levels against the substrate's, from where a common vacuum level puts them."}, "search": ["the learned potential PET-MAD, with D3's dispersion, relaxed 32 placings, and has a work of separation of 0.45 J/m² for this one", "KBr ends, before relaxing and in one cell of its face, in KBr, KBr at 3.3 Å", "PdCoO₂ ends, before relaxing and in one cell of its face, in O, PdCo at 0.5 Å, O at 1.1 Å, O at 2.4 Å"], "other_endings": [], "bonding": "shortest distance across 2.54 Å (Co–Br, the film's atom first); contacts within 1.17 times their covalent radii and 0.7 Å of both atoms' shortest: Co–Br 1.2 per nm² at 2.54 Å, O–K 4.7 per nm² at 2.69–2.79 Å, Co–K 1.2 per nm² at 3.24 Å, Pd–K 3.5 per nm² at 3.25–3.63 Å", "structure": {"cell_A": [[4.628, 4.628, 0.0], [-9.256, 9.256, 0.0], [0.0, 0.0, 43.2]], "symbols": "K Br K Br K Br K Br K Br K Br K Br K Br K Br K Br K Br K Br K Br K Br K Br K Br K Br K Br K Br K Br K Br K Br K Br K Br O Co Pd O O Co Pd O O Co Pd O O Co Pd O O Co Pd O O Co Pd O O Co Pd O O Co Pd O O Co Pd O O Co Pd O O Co Pd O O Co Pd O O Co Pd O O Co Pd O O Co Pd O O Co Pd O O Co Pd O O Co Pd O O Co Pd O O Co Pd O O Co Pd O O Co Pd O O Co Pd O O Co Pd O O Co Pd O", "substrate_atoms": 48, "positions_from_the_learned_potential_A": [[-2.31, 6.94, 6.86], [-4.63, 9.25, 6.85], [-4.62, 4.64, 10.12], [-2.32, 6.94, 10.13], [-2.31, 6.94, 13.4], [-0.0, 4.63, 13.4], [-4.63, 4.63, 16.67], [-2.31, 6.94, 16.67], [-2.31, 6.97, 20.04], [-4.67, 9.17, 19.98], [-4.51, 4.65, 23.37], [-2.31, 7.01, 23.54], [-6.94, 6.94, 6.86], [-4.63, 13.88, 6.85], [-4.62, 9.26, 10.12], [-2.32, 11.57, 10.13], [-2.31, 11.57, 13.4], [-0.0, 9.26, 13.4], [-4.63, 9.26, 16.67], [-2.31, 11.57, 16.67], [-2.41, 11.53, 20.02], [4.56, 4.56, 19.91], [-5.01, 9.07, 23.3], [-2.78, 11.4, 23.8], [-6.94, 11.57, 6.86], [-0.0, 4.63, 6.85], [-9.24, 9.26, 10.12], [2.31, 2.31, 10.13], [2.31, 2.31, 13.4], [-4.63, 9.26, 13.4], [0.0, 0.0, 16.67], [-6.94, 11.57, 16.67], [2.24, 2.27, 19.76], [0.04, 4.77, 19.91], [4.36, 4.52, 23.2], [2.12, 2.15, 22.75], [-2.31, 2.31, 6.86], [-0.0, 9.25, 6.85], [0.01, 4.64, 10.12], [2.31, 6.94, 10.13], [2.31, 6.94, 13.4], [4.63, 4.63, 13.4], [0.0, 4.63, 16.67], [2.31, 6.94, 16.67], [-2.22, 2.4, 19.99], [-4.65, 4.67, 20.06], [0.34, 4.82, 23.15], [-1.98, 2.6, 23.31], [-3.56, 6.57, 36.35], [-2.18, 5.49, 35.76], [-5.3, 5.99, 35.7], [-1.57, 7.24, 35.24], [-2.6, 5.35, 33.98], [-2.06, 7.07, 33.42], [-4.38, 4.76, 33.39], [-0.6, 6.02, 32.84], [-2.58, 6.9, 31.61], [-1.12, 5.85, 31.04], [-4.36, 6.3, 31.04], [-0.58, 7.57, 30.47], [-1.65, 5.67, 29.25], [-1.11, 7.39, 28.67], [-3.42, 5.08, 28.67], [-0.57, 9.11, 28.11], [-1.61, 7.23, 26.87], [-1.02, 8.96, 26.34], [-3.4, 6.62, 26.32], [-5.13, 5.99, 25.7], [-4.49, 9.35, 36.35], [-3.1, 8.27, 35.76], [-6.22, 8.77, 35.7], [-2.5, 10.01, 35.24], [-3.53, 8.13, 33.98], [-2.99, 9.85, 33.42], [-5.3, 7.53, 33.39], [-1.53, 8.79, 32.84], [-3.51, 9.68, 31.61], [-2.04, 8.62, 31.04], [-5.28, 9.08, 31.04], [-1.5, 10.35, 30.47], [-2.57, 8.45, 29.25], [-2.03, 10.18, 28.65], [-4.34, 7.84, 28.66], [-6.12, 7.26, 28.03], [-2.53, 10.01, 26.85], [-6.59, 7.1, 26.22], [-4.34, 9.42, 26.42], [-6.07, 8.87, 25.73], [-5.41, 12.13, 36.35], [-4.03, 11.05, 35.76], [2.11, 2.29, 35.7], [-8.05, 8.16, 35.24], [-4.45, 10.91, 33.98], [-3.91, 12.63, 33.42], [-6.23, 10.31, 33.39], [-2.45, 11.57, 32.84], [-4.43, 12.45, 31.61], [-2.97, 11.4, 31.04], [-6.21, 11.86, 31.04], [-7.06, 8.49, 30.46], [-3.48, 11.23, 29.24], [-7.58, 8.31, 28.65], [-5.27, 10.63, 28.7], [-7.05, 10.04, 28.13], [-8.08, 8.15, 26.83], [-7.47, 9.91, 26.34], [-5.27, 12.19, 26.39], [2.24, 2.36, 25.81], [2.92, 5.65, 36.35], [4.3, 4.57, 35.76], [1.18, 5.07, 35.7], [0.28, 1.68, 35.24], [3.88, 4.43, 33.98], [-0.21, 1.52, 33.42], [2.1, 3.83, 33.39], [-8.01, 9.72, 32.84], [-0.73, 1.35, 31.61], [-8.52, 9.55, 31.04], [2.12, 5.38, 31.04], [1.27, 2.01, 30.47], [-9.05, 9.37, 29.25], [0.73, 1.83, 28.67], [3.05, 4.16, 28.69], [1.27, 3.56, 28.12], [0.23, 1.66, 26.84], [0.83, 3.4, 26.35], [3.05, 5.67, 26.32], [1.28, 5.08, 25.69], [-2.64, 3.8, 36.35], [-1.25, 2.72, 35.76], [0.25, 7.85, 35.7], [-0.64, 4.46, 35.24], [-1.67, 2.57, 33.98], [-1.14, 4.3, 33.42], [1.18, 6.61, 33.39], [0.32, 3.24, 32.84], [-1.66, 4.12, 31.61], [-0.19, 3.07, 31.04], [-3.43, 3.53, 31.04], [0.35, 4.79, 30.47], [-0.73, 2.89, 29.25], [-0.19, 4.61, 28.67], [2.13, 6.92, 28.68], [0.35, 6.33, 28.11], [-0.7, 4.44, 26.84], [-0.1, 6.19, 26.33], [-2.5, 3.82, 26.33], [0.36, 7.89, 25.71]], "relaxed_positions_A": [[-2.31, 6.94, 6.86], [-4.63, 9.25, 6.85], [-4.62, 4.64, 10.12], [-2.32, 6.94, 10.13], [-2.31, 6.94, 13.4], [0.0, 4.63, 13.4], [-4.63, 4.63, 16.67], [-2.31, 6.94, 16.67], [-2.29, 6.97, 20.04], [-4.68, 9.17, 19.98], [-4.45, 4.69, 23.36], [-2.24, 7.06, 23.49], [-6.94, 6.94, 6.86], [-4.63, 13.88, 6.85], [-4.62, 9.26, 10.12], [-2.32, 11.57, 10.13], [-2.31, 11.57, 13.4], [0.0, 9.26, 13.4], [-4.63, 9.26, 16.67], [-2.31, 11.57, 16.67], [-2.41, 11.52, 19.98], [4.57, 4.56, 19.89], [-5.01, 9.03, 23.27], [-2.79, 11.39, 23.85], [-6.94, 11.57, 6.86], [0.0, 4.63, 6.85], [-9.24, 9.26, 10.12], [2.31, 2.31, 10.13], [2.31, 2.31, 13.4], [-4.63, 9.26, 13.4], [0.0, 0.0, 16.67], [-6.94, 11.57, 16.67], [2.25, 2.27, 19.77], [0.06, 4.76, 19.89], [4.35, 4.53, 23.16], [2.11, 2.13, 22.78], [-2.31, 2.31, 6.86], [0.0, 9.25, 6.85], [0.01, 4.64, 10.12], [2.31, 6.94, 10.13], [2.31, 6.94, 13.4], [4.63, 4.63, 13.4], [0.0, 4.63, 16.67], [2.31, 6.94, 16.67], [-2.22, 2.41, 19.95], [-4.64, 4.69, 20.04], [0.31, 4.83, 23.12], [-2.01, 2.58, 23.2], [-3.58, 6.57, 36.37], [-2.2, 5.48, 35.78], [-5.32, 5.99, 35.72], [-1.59, 7.23, 35.26], [-2.62, 5.34, 33.99], [-2.08, 7.07, 33.44], [-4.4, 4.75, 33.41], [-0.62, 6.01, 32.86], [-2.6, 6.89, 31.62], [-1.14, 5.84, 31.06], [-4.38, 6.3, 31.06], [-0.6, 7.56, 30.49], [-1.65, 5.67, 29.26], [-1.11, 7.39, 28.69], [-3.43, 5.08, 28.69], [-0.57, 9.11, 28.12], [-1.61, 7.22, 26.9], [-1.03, 8.95, 26.35], [-3.4, 6.6, 26.38], [-5.13, 5.98, 25.71], [-4.51, 9.34, 36.37], [-3.13, 8.26, 35.78], [-6.25, 8.76, 35.72], [-2.52, 10.01, 35.26], [-3.55, 8.12, 33.99], [-3.01, 9.84, 33.44], [-5.32, 7.53, 33.41], [-1.55, 8.79, 32.86], [-3.53, 9.67, 31.62], [-2.06, 8.62, 31.06], [-5.3, 9.07, 31.06], [-1.52, 10.34, 30.49], [-2.58, 8.45, 29.26], [-2.03, 10.18, 28.67], [-4.35, 7.84, 28.68], [-6.11, 7.26, 28.07], [-2.52, 10.01, 26.87], [-6.59, 7.1, 26.23], [-4.33, 9.41, 26.43], [-6.07, 8.87, 25.73], [-5.44, 12.12, 36.37], [-4.05, 11.04, 35.78], [2.08, 2.28, 35.72], [-8.07, 8.16, 35.26], [-4.47, 10.9, 33.99], [-3.94, 12.62, 33.44], [-6.25, 10.3, 33.41], [-2.47, 11.56, 32.86], [-4.45, 12.45, 31.62], [-2.99, 11.39, 31.06], [-6.23, 11.85, 31.06], [-7.08, 8.48, 30.48], [-3.49, 11.22, 29.25], [-7.58, 8.31, 28.66], [-5.27, 10.63, 28.71], [-7.05, 10.04, 28.14], [-8.06, 8.16, 26.85], [-7.47, 9.91, 26.35], [-5.27, 12.2, 26.41], [2.25, 2.36, 25.82], [2.89, 5.64, 36.37], [4.28, 4.56, 35.78], [1.16, 5.06, 35.72], [0.26, 1.68, 35.26], [3.86, 4.42, 33.99], [-0.23, 1.51, 33.44], [2.08, 3.82, 33.41], [-8.03, 9.71, 32.86], [-0.75, 1.34, 31.62], [-8.54, 9.54, 31.06], [2.1, 5.37, 31.06], [1.25, 2.01, 30.49], [-9.05, 9.36, 29.26], [0.74, 1.83, 28.69], [3.05, 4.16, 28.7], [1.27, 3.56, 28.14], [0.24, 1.66, 26.88], [0.83, 3.4, 26.36], [3.06, 5.68, 26.35], [1.29, 5.09, 25.71], [-2.66, 3.79, 36.37], [-1.27, 2.71, 35.78], [0.23, 7.84, 35.72], [-0.67, 4.45, 35.26], [-1.7, 2.57, 33.99], [-1.16, 4.29, 33.44], [1.16, 6.6, 33.41], [0.3, 3.23, 32.86], [-1.68, 4.12, 31.62], [-0.21, 3.06, 31.06], [-3.45, 3.52, 31.06], [0.33, 4.78, 30.49], [-0.73, 2.89, 29.26], [-0.19, 4.61, 28.68], [2.12, 6.92, 28.69], [0.35, 6.33, 28.12], [-0.69, 4.44, 26.87], [-0.11, 6.19, 26.33], [-2.5, 3.83, 26.37], [0.37, 7.89, 25.74]], "largest_force_eV_per_A": 0.017}, "notes_on_the_results": {"known_limit": "Against measurements of liquid metals on crystals with a gap, this method's works of separation did worse than predicting no change. They are those of ideal, clean faces, and can be many times the measured ones, above all on diamond, SiC and nitrides. Our DFT code often warns that a k-mesh, which is shifted off Γ, lacks the crystal's symmetry. For 107 bulk crystals with that warning, the HSE06 gaps were within 0.1 eV of VASP's. Its effect on the slabs is untested. "}, "run_times": ["structure search with the learned potential PET-MAD and D3 (148 atoms): 323 s on 16 vCPUs (AMD EPYC).", "r²SCAN+rVV10 potentials and edges of a bulk crystal in our DFT code (2 atoms): 4 s on 16 vCPUs (AMD EPYC).", "HSE06 band edges of a bulk crystal in our DFT code (2 atoms): 13 s on 16 vCPUs (Intel Xeon).", "r²SCAN+rVV10 relaxation of a slab in our DFT code, 3 runs (48 to 148 atoms): 32 to 541 s each on 16 vCPUs (AMD EPYC, Intel Xeon).", "r²SCAN+rVV10 single point of a slab in our DFT code (148 atoms): 304 s on 60 vCPUs (Intel Xeon).", "r²SCAN+rVV10 single point of a slab in our DFT code, 2 runs (48 to 100 atoms): 185 to 372 s each on 16 vCPUs (Intel Xeon)."]}